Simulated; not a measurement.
{"series": "Adsorption of Hf(NMe2)4 on bare TiO₂ and SrTiO₃", "what_changes": "the form and face", "about": "These values are gathered from the members' own records, and the series may have further members that aren't given here. A pair of members is compared in the methods that have both. The methods disagree on it if two put it in opposite orders, each by more than any stated margin, and it's otherwise too close to tell if one is within that margin. Signs are counted likewise. A percentage is null where the mean size is within the margin. Agreement between methods doesn't show that they're right.", "quantities": [{"quantity": "adsorption energy, in eV", "methods_and_checks": ["Plane-wave PAW DFT, with one adsorbate in a periodic slab's cell. A learned potential proposed the poses, r²SCAN+rVV10 relaxed the best, and the other functionals took its lowest structure, which they relaxed again on metals and left as it was elsewhere, so another form may be lower in them. Each value is for the lowest structure found in which the adsorbate stays whole, counted from the clean slab and the free adsorbate, and is negative for binding. A member that reacted in every start, or in effect in its lowest structure, is missing. Reactions weren't searched for and no barrier was calculated, so a member with no remark on a lower product may be only metastable too. Members can also differ in their cell, as each one's coverage shows, and unlike surfaces in their slab's thickness and in how fully they're ended."], "members": [{"member": "bare rutile TiO₂(110)", "note": "0.9 per nm²; Hf bonded to the surface's O at 2.17 Å, with 2 Hf–N bonds much stretched; the search also met a lower product of a reaction, at -4.21 eV in r²SCAN+rVV10; its class is unchecked against measurements; its own record has a doubt", "r²SCAN+rVV10": -2.68, "rev-vdW-DF2": -2.1, "RPBE-D3": -2.07, "HSE06-D3": -2.81}, {"member": "bare anatase TiO₂(101)", "note": "0.5 per nm²; Hf bonded to the surface's O at 2.08 Å, with 1 Hf–N bond much stretched; its class is unchecked against measurements; its own record has a doubt", "r²SCAN+rVV10": -3.63, "rev-vdW-DF2": -2.91, "RPBE-D3": -2.78, "HSE06-D3": -3.81, "ωB97M-V": -3.84}, {"member": "bare anatase TiO₂(001)", "note": "0.8 per nm²; Hf bonded to the surface's O at 2.13 Å, with 2 Ti–O bonds of the slab opened; counted from a metastable form of the clean slab; the search also met a lower product of a reaction, at -5.37 eV in r²SCAN+rVV10; its class is unchecked against measurements", "r²SCAN+rVV10": -4.76, "rev-vdW-DF2": -3.99, "RPBE-D3": -4.02, "HSE06-D3": -4.97, "ωB97M-V": -4.91}, {"member": "bare tetragonal SrTiO₃(001), TiO₂-ended", "note": "0.8 per nm²; Hf bonded to the surface's O at 2.10 Å, with 2 Hf–N bonds much stretched, with 1 Sr–O and 1 Ti–O bonds of the slab opened; the search also met a lower product of a reaction, at -5.47 eV in r²SCAN+rVV10; its class is unchecked against measurements; its own record has a doubt", "r²SCAN+rVV10": -4.41, "rev-vdW-DF2": -3.7, "RPBE-D3": -3.74, "HSE06-D3": -4.85, "ωB97M-V": -4.88}, {"member": "bare tetragonal SrTiO₃(001), SrO-ended", "note": "0.8 per nm²; Hf bonded to the surface's O at 1.93 Å; its class is unchecked against measurements", "r²SCAN+rVV10": -3.0, "rev-vdW-DF2": -2.5, "RPBE-D3": -2.73, "HSE06-D3": -3.45, "ωB97M-V": -3.21}], "agreement": {"margin": 0.05, "all methods": {"on_each_member's_sign": {"agree": 5, "disagree": 0}, "on_each_pair's_order": {"agree": 8, "disagree": 0, "too_close_to_tell": 2}}, "rev-vdW-DF2 against r²SCAN+rVV10": {"on_each_member's_sign": {"agree": 5, "disagree": 0}, "on_each_pair's_order": {"agree": 10, "disagree": 0}, "mean_difference": 0.656, "mean_absolute_difference_as_percent_of_the_mean_size": 17.7, "mean_absolute_difference_in_changes_between_members_as_percent_of_their_mean_size": 12.2}, "RPBE-D3 against r²SCAN+rVV10": {"on_each_member's_sign": {"agree": 5, "disagree": 0}, "on_each_pair's_order": {"agree": 9, "disagree": 0, "too_close_to_tell": 1}, "mean_difference": 0.628, "mean_absolute_difference_as_percent_of_the_mean_size": 17.0, "mean_absolute_difference_in_changes_between_members_as_percent_of_their_mean_size": 23.2}, "HSE06-D3 against r²SCAN+rVV10": {"on_each_member's_sign": {"agree": 5, "disagree": 0}, "on_each_pair's_order": {"agree": 10, "disagree": 0}, "mean_difference": -0.282, "mean_absolute_difference_as_percent_of_the_mean_size": 7.6, "mean_absolute_difference_in_changes_between_members_as_percent_of_their_mean_size": 16.2}, "ωB97M-V against r²SCAN+rVV10": {"on_each_member's_sign": {"agree": 4, "disagree": 0}, "on_each_pair's_order": {"agree": 5, "disagree": 0, "too_close_to_tell": 1}, "mean_difference": -0.26, "mean_absolute_difference_as_percent_of_the_mean_size": 6.6, "mean_absolute_difference_in_changes_between_members_as_percent_of_their_mean_size": 15.8}}}]}